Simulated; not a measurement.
{"material": "Cmce P(010) on F-43m ErNiSb(110)", "family": "junctions of semiconductors and insulators", "design": {"substrate": "ErNiSb", "film": "P", "fit": 1}, "method": "One abrupt interface between two stoichiometric slabs in vacuum, at 0 K, with the film strained to the substrate. Indices are on the axes of each space group's standard setting. Each crystal was relaxed beforehand in r²SCAN+rVV10 in VASP. The learned potential PET-MAD ranked its faces and endings, and with D3 chose the arrangement, and but for magnetic metals and some other magnets set the film's thinning and inner displacements and each slab's far face, which DFT holds as they are. r²SCAN+rVV10 in our DFT code (PAW, 480 eV, dipole correction) relaxed up to 6 Å on each side of the interface, and the same atoms of each slab alone, for up to three pairs of endings. The values are those of the pair with the highest work of separation less the cost of its two cuts, which is the potential's less what the bare slabs gain in DFT. Band edges are those of the unstrained bulk crystals in HSE06, plus any spin–orbit shift from r²SCAN in VASP, lined up by the atoms' potentials in each slab's middle, and followed to the interface along any field there.", "check_against_measurements": {"summary": "The valence offsets were compared with published measurements on 103 pairs, whatever face was measured, and the conduction offsets on 40, many of them derived from measured gaps. They were 0.91 and 0.93 eV off (root mean square). Half of the valence offsets were within 0.38 eV, but 19 missed by over 1 eV, and the worst by 3.9 eV. Sorted afterwards, those with a face that is said to be made neutral by a partly filled plane, or with a warning of a field, did no better than predicting no change, and those with a gap of over 6 eV were about 1.2 eV off. The work and the dipole are unchecked. About a fifth of the library was added after this comparison: most of its magnets, ordered alloys and semimetals, every crystal of over 24 atoms, and those with Pr, Nd or a noble gas.", "properties": {"valence offset": {"bar": "missed, with a mean error in a change of 0.92 eV, against a bar of 0.35 and 1.76 for predicting no change", "least_change_taken_as_resolved": "0.95 eV"}, "conduction offset": {"bar": "missed, with a mean error in a change of 0.70 eV, against a bar of 0.35 and 1.42 for predicting no change", "least_change_taken_as_resolved": "0.95 eV"}}}, "known_limit": "Where our DFT code holds a lanthanide's 4f shell in the core, it uses pslibrary's PAW files with an added f projector. That projector was set by agreement with VASP, so a repeat in VASP isn't wholly independent. Our DFT code often warns that a k-mesh, which is shifted off Γ, lacks the crystal's symmetry. For 107 bulk crystals with that warning, the HSE06 gaps were within 0.1 eV of VASP's. Its effect on the slabs is untested.", "warnings": ["The 4f electrons of Er are held in the core, as for a trivalent atom, by pslibrary's PAW files with an added f projector that was set by agreement with VASP.", "Nothing tests how far the two crystals would react in time, or whether this interface could be grown. Other faces, endings or oxygen contents can give very different values."], "caution": "Some of these results are doubtful; see the notes after them.", "substrate": {"formula": "ErNiSb", "space_group": "F-43m", "lattice_lengths_A": [6.252, 6.252, 6.252], "face": "(110)", "cells_in_the_ending": 1, "outer_planes_before_relaxing": "ErNiSb, ErNiSb at 2.2 Å", "on_the_relaxed_bare_face": "each element's outermost atom lies at a depth of 0.0 Å for Sb, 0.1 Å for Er and 0.3 Å for Ni", "hse06_gap_eV": 0.4, "r2scan_rvv10_gap_without_spin_orbit_coupling_eV": 0.38, "spin_orbit_coupling_included": true, "bare_ionisation_energy_eV": 3.91, "bare_electron_affinity_eV": 3.51}, "film": {"formula": "P", "space_group": "Cmce", "lattice_lengths_A": [3.287, 10.659, 4.484], "face": "(010)", "cells_in_the_ending": 1, "outer_planes_before_relaxing": "P₂, P₂ at 2.1 Å", "note": "The lattice lengths are the unstrained crystal's, and the bare levels the strained film's.", "hse06_gap_eV": 0.39, "r2scan_rvv10_gap_without_spin_orbit_coupling_eV": 0.01, "spin_orbit_coupling_included": false, "bare_ionisation_energy_eV": 4.51, "bare_electron_affinity_eV": 4.12}, "fit": "2 cells of P(010) on 1 of ErNiSb(110), with [001] along [1-10], in 27.6 Å² and 70 atoms; the film is strained by −1.4% and −4.9% in the plane and +1.3% along its normal", "values": {"valence_offset_eV": 0.24, "conduction_offset_eV": 0.24, "work_of_separation_J_per_m2": 1.26, "shortest_distance_across_A": 2.22, "interface_dipole_eV": 0.85, "alignment": "staggered (type II), with the lower conduction edge in ErNiSb and the higher valence edge in P"}, "standard_errors": {"valence_offset_eV": 0.2, "conduction_offset_eV": 0.2, "interface_dipole_eV": 0.2}, "definitions": {"valence_offset_eV": "The film's valence edge less the substrate's.", "conduction_offset_eV": "The film's conduction edge less the substrate's.", "work_of_separation_J_per_m2": "The energy to part the interface into two relaxed slabs, with the film still strained.", "shortest_distance_across_A": "The shortest distance between an atom of the substrate and one of the film.", "interface_dipole_eV": "How far joining raises the film's levels against the substrate's, from where a common vacuum level puts them.", "standard_errors": "Rough allowances for tied endings, a field in a slab, charge in r²SCAN's bands or a semimetal's gap on the k-mesh. They aren't statistical, and leave out the method's own error."}, "search": ["the learned potential PET-MAD, with D3's dispersion, relaxed 32 placings, and has a work of separation of 1.35 J/m² for this one", "ErNiSb ends, before relaxing and in one cell of its face, in ErNiSb, ErNiSb at 2.2 Å", "P ends, before relaxing and in one cell of its face, in P₂, P₂ at 2.1 Å", "the potential has no spin, and was given Y in place of Er"], "other_endings": [], "bonding": "shortest distance across 2.22 Å (P–Ni, the film's atom first); contacts within 1.17 times their covalent radii and 0.7 Å of both atoms' shortest: P–Ni 3.6 per nm² at 2.22 Å, P–Er 3.6 per nm² at 2.79 Å", "structure": {"cell_A": [[4.421, 0.0, 0.0], [0.0, 6.252, 0.0], [0.0, 0.0, 60.48]], "symbols": "Er Ni Sb Er Ni Sb Er Ni Sb Er Ni Sb Er Ni Sb Er Ni Sb Er Ni Sb Er Ni Sb Er Ni Sb Er Ni Sb P P P P P P P P P P P P P P P P P P P P P P P P P P P P P P P P P P P P P P P P", "substrate_atoms": 30, "positions_from_the_learned_potential_A": [[2.21, 3.18, 7.08], [4.42, 1.49, 7.28], [2.21, 0.06, 7.02], [0.0, 0.0, 9.35], [2.21, 4.66, 9.34], [4.42, 3.14, 9.32], [2.21, 3.13, 11.59], [0.0, 1.56, 11.59], [2.21, 0.0, 11.59], [0.0, 6.25, 13.8], [2.21, 4.69, 13.8], [0.0, 3.13, 13.8], [2.21, 3.13, 16.01], [0.0, 1.56, 16.01], [2.21, 0.0, 16.01], [0.0, 0.0, 18.22], [2.21, 4.69, 18.22], [0.0, 3.13, 18.22], [2.21, 3.13, 20.43], [0.0, 1.56, 20.43], [2.21, 0.0, 20.43], [4.42, 6.25, 22.69], [2.21, 4.69, 22.64], [0.0, 3.11, 22.65], [2.23, 3.17, 24.87], [0.0, 1.56, 24.9], [2.19, 0.04, 24.99], [4.33, 0.17, 27.34], [2.25, 4.71, 27.25], [0.05, 3.25, 26.99], [0.48, 0.24, 53.46], [3.42, 4.93, 53.45], [1.21, 0.24, 51.34], [2.7, 4.93, 51.32], [0.53, 4.92, 48.09], [3.46, 0.23, 48.08], [1.25, 4.92, 45.95], [2.74, 0.23, 45.94], [0.53, 0.24, 42.69], [3.46, 4.92, 42.68], [1.25, 0.23, 40.55], [2.74, 4.92, 40.54], [0.53, 4.92, 37.29], [3.46, 0.23, 37.28], [1.25, 4.92, 35.15], [2.74, 0.23, 35.14], [0.21, 0.19, 32.03], [3.16, 4.89, 31.8], [0.95, 0.28, 29.93], [2.31, 4.92, 29.46], [0.48, 3.37, 53.46], [3.42, 1.8, 53.45], [1.21, 3.36, 51.34], [2.7, 1.8, 51.32], [0.53, 1.8, 48.09], [3.46, 3.36, 48.08], [1.25, 1.79, 45.95], [2.74, 3.36, 45.94], [0.53, 3.36, 42.69], [3.46, 1.8, 42.68], [1.25, 3.36, 40.55], [2.74, 1.79, 40.54], [0.53, 1.8, 37.29], [3.46, 3.36, 37.28], [1.25, 1.79, 35.15], [2.74, 3.36, 35.14], [0.25, 3.38, 32.03], [3.17, 1.8, 31.96], [0.89, 3.3, 29.85], [2.49, 1.8, 29.79]], "relaxed_positions_A": [[2.21, 3.18, 7.08], [4.42, 1.49, 7.28], [2.21, 0.06, 7.02], [0.0, 0.0, 9.35], [2.21, 4.66, 9.34], [4.42, 3.14, 9.32], [2.21, 3.13, 11.59], [0.0, 1.56, 11.59], [2.21, 0.0, 11.59], [0.0, 6.25, 13.8], [2.21, 4.69, 13.8], [0.0, 3.13, 13.8], [2.21, 3.13, 16.01], [0.0, 1.56, 16.01], [2.21, 0.0, 16.01], [0.0, 0.0, 18.22], [2.21, 4.69, 18.22], [0.0, 3.13, 18.22], [2.21, 3.13, 20.43], [0.0, 1.56, 20.43], [2.21, 0.0, 20.43], [4.43, 6.24, 22.66], [2.22, 4.69, 22.64], [0.01, 3.11, 22.63], [2.23, 3.13, 24.83], [0.01, 1.52, 24.84], [2.22, 0.01, 24.92], [4.39, 0.09, 27.2], [2.32, 4.69, 27.16], [0.05, 3.19, 26.93], [0.32, 0.26, 53.44], [3.26, 4.95, 53.42], [1.05, 0.26, 51.32], [2.54, 4.95, 51.3], [0.37, 4.94, 48.07], [3.3, 0.25, 48.06], [1.09, 4.94, 45.93], [2.59, 0.25, 45.92], [0.37, 0.26, 42.67], [3.3, 4.94, 42.66], [1.09, 0.25, 40.53], [2.59, 4.94, 40.52], [0.37, 4.94, 37.27], [3.3, 0.25, 37.26], [1.09, 4.94, 35.13], [2.59, 0.25, 35.12], [0.16, 0.24, 31.92], [3.12, 4.92, 31.73], [0.93, 0.3, 29.82], [2.3, 4.94, 29.37], [0.32, 3.39, 53.44], [3.26, 1.82, 53.42], [1.05, 3.38, 51.32], [2.54, 1.82, 51.3], [0.37, 1.82, 48.07], [3.3, 3.38, 48.06], [1.09, 1.81, 45.93], [2.59, 3.38, 45.92], [0.37, 3.38, 42.67], [3.3, 1.82, 42.66], [1.09, 3.38, 40.53], [2.59, 1.81, 40.52], [0.37, 1.82, 37.27], [3.3, 3.38, 37.26], [1.09, 1.81, 35.13], [2.59, 3.38, 35.12], [0.21, 3.42, 31.97], [3.12, 1.85, 31.87], [0.86, 3.33, 29.77], [2.45, 1.82, 29.68]], "largest_force_eV_per_A": 0.04}, "notes_on_the_results": {"warnings": ["r²SCAN all but closes P's gap, so its edges are less sure.", "In r²SCAN's narrower gaps the two crystals' bands overlap, so charge that passes between them may make the offsets too small."]}, "run_times": ["structure search with the learned potential PET-MAD and D3 (70 atoms): 123 s on 16 vCPUs (AMD EPYC).", "r²SCAN+rVV10 potentials and edges of a bulk crystal in our DFT code, 2 runs (3 to 4 atoms): 5 to 6 s each on 16 vCPUs (AMD EPYC).", "HSE06 band edges of a bulk crystal in our DFT code (3 atoms): 26 s on 16 vCPUs (AMD EPYC).", "HSE06 band edges of a bulk crystal in our DFT code (4 atoms): 7 s on 16 vCPUs (AMD EPYC).", "r²SCAN+rVV10 relaxation of a slab in our DFT code, 3 runs (30 to 70 atoms): 69 to 189 s each on 16 vCPUs (AMD EPYC).", "r²SCAN+rVV10 single point of a slab in our DFT code, 3 runs (30 to 70 atoms): 16 to 89 s each on 16 vCPUs (AMD EPYC)."]}